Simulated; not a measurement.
{"material": "amorphous Si₄₅Al₃₄Y₂₁ oxynitride with 12% N", "family": "silicate, aluminate and oxynitride glasses", "design": {"Al": 34, "Mg": 0, "Sr": 0, "La": 0, "Y": 21, "Sc": 0, "Ta": 0, "Ti": 0, "nitrogen": 12}, "nominal_atomic_percent": {"Si": 17.13, "Al": 12.94, "Y": 7.99, "O": 54.51, "N": 7.43}, "method": "One small cell of this glass, which a learned potential quenched from the melt. r²SCAN in the DFT code relaxed the atoms without spin, in a cell whose volume the potential had set, and HSE06 was run on the result. A gap lies between a cell's highest filled and lowest empty levels at Γ, so tail and defect states count. The formation energy is from the elements' crystals and O₂ and N₂ molecules, with no correction. The quench is many orders of magnitude faster than any real melt's, and the glass has no hydrogen or pores, so a deposited film may be denser or lighter. This composition may crystallise, unmix or lose nitrogen when it is really melted.", "check_against_measurements": "None of these values has been checked against measurements.", "atoms_in_the_cell": {"Al": 10, "N": 6, "O": 43, "Si": 14, "Y": 6}, "shows_crystalline_order": false, "formation_energy_ev_per_atom": -2.906, "r2scan_gap_ev": 3.74, "hse06_gap_ev": 4.658, "relaxation": {"converged": true, "steps": 7, "energy_change_ev": -0.082, "largest_force_left_ev_per_angstrom": 0.014}, "structure_from_the_learned_potential": {"cubic_cell_side_angstrom": 10.072, "positions_angstrom": {"Al": [[1.56, 6.086, 4.142], [2.58, 0.968, 6.108], [8.349, 2.79, 2.763], [3.625, 2.289, 1.004], [9.314, 7.174, 5.763], [6.264, 7.442, 4.772], [4.78, 2.202, 5.423], [5.673, 9.914, 6.421], [5.469, 3.893, 2.611], [8.445, 5.426, 3.528]], "N": [[9.703, 8.84, 6.385], [3.165, 2.707, 6.139], [6.591, 7.673, 0.392], [2.791, 5.414, 9.928], [3.002, 5.606, 7.242], [6.672, 9.215, 5.058]], "O": [[3.123, 8.463, 7.133], [0.028, 1.747, 2.342], [7.179, 4.227, 2.866], [4.186, 0.454, 5.652], [8.946, 1.402, 5.947], [1.826, 5.765, 2.47], [9.439, 9.947, 0.55], [5.595, 9.397, 8.118], [4.678, 7.0, 8.704], [7.678, 5.151, 9.7], [4.566, 8.901, 1.736], [1.828, 8.621, 1.89], [7.694, 6.318, 5.088], [7.185, 9.265, 2.363], [9.476, 6.056, 7.118], [1.195, 0.794, 5.043], [7.906, 1.031, 8.381], [8.306, 2.42, 0.924], [8.414, 6.435, 2.052], [9.498, 3.95, 3.572], [7.773, 3.408, 7.437], [5.27, 4.504, 8.495], [3.162, 9.423, 9.76], [4.872, 3.063, 3.984], [4.464, 5.219, 2.064], [5.306, 2.789, 1.162], [9.305, 7.204, 9.998], [1.08, 8.257, 8.708], [9.977, 6.713, 4.155], [1.597, 4.582, 5.141], [5.932, 7.139, 3.115], [5.097, 6.939, 5.996], [2.568, 3.465, 1.808], [6.239, 1.623, 6.398], [1.372, 3.518, 7.791], [9.139, 9.702, 3.913], [7.424, 1.534, 3.575], [0.565, 1.999, 9.702], [7.295, 7.557, 8.014], [2.632, 7.127, 4.975], [1.944, 0.67, 7.817], [3.227, 2.306, 9.377], [3.023, 0.9, 1.84]], "Si": [[7.913, 6.508, 0.48], [2.954, 5.082, 1.511], [7.792, 1.857, 6.999], [4.0, 5.499, 8.744], [2.374, 4.12, 6.529], [9.795, 0.077, 5.394], [2.367, 9.136, 8.409], [7.468, 10.023, 3.797], [5.948, 7.994, 8.859], [9.643, 1.449, 0.809], [3.489, 7.046, 6.316], [5.984, 8.2, 1.926], [1.8, 2.192, 8.701], [3.087, 9.433, 1.348]], "Y": [[6.753, 3.095, 9.581], [7.231, 5.486, 7.312], [0.818, 6.042, 8.776], [8.972, 9.05, 8.542], [1.388, 2.832, 3.617], [9.842, 8.314, 2.077]]}}, "structure_relaxed_by_dft": {"cubic_cell_side_angstrom": 10.072, "positions_angstrom": {"Al": [[1.562, 6.092, 4.144], [2.572, 0.979, 6.1], [8.341, 2.806, 2.761], [3.65, 2.254, 1.01], [9.327, 7.185, 5.76], [6.267, 7.468, 4.789], [4.778, 2.201, 5.422], [5.664, 9.913, 6.434], [5.476, 3.903, 2.622], [8.452, 5.445, 3.524]], "N": [[9.665, 8.863, 6.367], [3.166, 2.711, 6.142], [6.606, 7.664, 0.397], [2.784, 5.39, 9.94], [3.013, 5.602, 7.243], [6.667, 9.238, 5.065]], "O": [[3.123, 8.465, 7.13], [0.035, 1.742, 2.342], [7.188, 4.245, 2.852], [4.176, 0.444, 5.647], [8.933, 1.422, 5.907], [1.824, 5.707, 2.487], [9.427, 9.973, 0.529], [5.6, 9.383, 8.128], [4.67, 6.996, 8.758], [7.712, 5.146, 9.708], [4.518, 8.775, 1.713], [1.8, 8.608, 1.868], [7.698, 6.335, 5.107], [7.125, 9.31, 2.355], [9.494, 6.075, 7.127], [1.185, 0.804, 5.029], [7.932, 0.997, 8.343], [8.313, 2.439, 0.917], [8.418, 6.458, 2.051], [9.502, 3.96, 3.555], [7.775, 3.397, 7.429], [5.279, 4.511, 8.503], [3.133, 9.436, 9.75], [4.884, 3.102, 4.012], [4.469, 5.214, 2.057], [5.322, 2.789, 1.166], [9.313, 7.209, 10.006], [1.076, 8.234, 8.689], [9.976, 6.721, 4.15], [1.59, 4.594, 5.158], [5.96, 7.138, 3.139], [5.098, 6.96, 6.015], [2.602, 3.432, 1.818], [6.232, 1.62, 6.416], [1.376, 3.517, 7.791], [9.117, 9.711, 3.89], [7.4, 1.561, 3.574], [0.585, 2.022, 9.724], [7.28, 7.526, 8.02], [2.644, 7.13, 4.973], [1.933, 0.664, 7.805], [3.24, 2.294, 9.385], [3.082, 0.856, 1.845]], "Si": [[7.921, 6.511, 0.483], [2.965, 5.056, 1.525], [7.797, 1.85, 6.984], [3.994, 5.493, 8.758], [2.366, 4.123, 6.531], [9.781, 0.095, 5.367], [2.356, 9.127, 8.397], [7.438, 10.048, 3.79], [5.947, 7.977, 8.867], [9.645, 1.47, 0.812], [3.491, 7.041, 6.318], [5.986, 8.18, 1.93], [1.819, 2.196, 8.705], [3.08, 9.4, 1.337]], "Y": [[6.739, 3.101, 9.58], [7.266, 5.483, 7.303], [0.818, 6.036, 8.826], [8.966, 9.018, 8.525], [1.392, 2.856, 3.594], [9.814, 8.368, 2.063]]}}, "run_times": ["a learned potential's quench at 7 K/ps in LAMMPS, 4 melts to a run, 4 runs (402 atoms): 2,727 to 4,651 s each on 4 vCPUs (AMD EPYC, Intel Xeon).", "a learned potential's quench of 6 small cells in LAMMPS (79 atoms): 190 s on 4 vCPUs (AMD EPYC).", "r²SCAN relaxation, 6 runs (79 to 84 atoms): 26 to 62 s each on 16 vCPUs (Intel Xeon).", "r²SCAN single point, 6 runs (79 to 84 atoms): 8 to 13 s each on 16 vCPUs (Intel Xeon).", "HSE06 single point, 6 runs (79 to 84 atoms): 17 to 40 s each on 16 vCPUs (AMD EPYC, Intel Xeon)."]}